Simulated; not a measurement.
{"material": "R-3m YOF(0001) on Pm-3m Na₃OCl(100)", "family": "junctions of semiconductors and insulators", "design": {"substrate": "Na3OCl", "film": "YOF", "fit": 1}, "method": "One abrupt interface between two stoichiometric slabs in vacuum, at 0 K, with the film strained to the substrate. Indices are on the axes of each space group's standard setting. Each crystal was relaxed beforehand in r²SCAN+rVV10 in VASP. The learned potential PET-MAD ranked its faces and endings, and with D3 chose the arrangement, and but for magnetic metals and some other magnets set the film's thinning and inner displacements and each slab's far face, which DFT holds as they are. r²SCAN+rVV10 in our DFT code (PAW, 480 eV, dipole correction) relaxed up to 6 Å on each side of the interface, and the same atoms of each slab alone, for up to three pairs of endings. The values are those of the pair with the highest work of separation less the cost of its two cuts, which is the potential's less what the bare slabs gain in DFT. Band edges are those of the unstrained bulk crystals in HSE06, plus any spin–orbit shift from r²SCAN in VASP, lined up by the atoms' potentials in each slab's middle, and followed to the interface along any field there.", "check_against_measurements": {"summary": "The valence offsets were compared with published measurements on 103 pairs, whatever face was measured, and the conduction offsets on 40, many of them derived from measured gaps. They were 0.91 and 0.93 eV off (root mean square). Half of the valence offsets were within 0.38 eV, but 19 missed by over 1 eV, and the worst by 3.9 eV. Sorted afterwards, those with a face that is said to be made neutral by a partly filled plane, or with a warning of a field, did no better than predicting no change, and those with a gap of over 6 eV were about 1.2 eV off. The work and the dipole are unchecked. About a fifth of the library was added after this comparison: most of its magnets, ordered alloys and semimetals, every crystal of over 24 atoms, and those with Pr, Nd or a noble gas.", "properties": {"valence offset": {"bar": "missed, with a mean error in a change of 0.92 eV, against a bar of 0.35 and 1.76 for predicting no change", "least_change_taken_as_resolved": "0.95 eV"}, "conduction offset": {"bar": "missed, with a mean error in a change of 0.70 eV, against a bar of 0.35 and 1.42 for predicting no change", "least_change_taken_as_resolved": "0.95 eV"}}}, "known_limit": "Our DFT code often warns that a k-mesh, which is shifted off Γ, lacks the crystal's symmetry. For 107 bulk crystals with that warning, the HSE06 gaps were within 0.1 eV of VASP's. Its effect on the slabs is untested.", "warnings": ["Nothing tests how far the two crystals would react in time, or whether this interface could be grown. Other faces, endings or oxygen contents can give very different values."], "substrate": {"formula": "Na3OCl", "space_group": "Pm-3m", "lattice_lengths_A": [4.433, 4.433, 4.433], "face": "(100)", "cells_in_the_ending": 1, "outer_planes_before_relaxing": "Na₂O, NaCl at 2.2 Å", "on_the_relaxed_bare_face": "each element's outermost atom lies at a depth of 0.0 Å for Na, 0.0 Å for O and 2.2 Å for Cl", "hse06_gap_eV": 3.66, "r2scan_rvv10_gap_without_spin_orbit_coupling_eV": 2.75, "spin_orbit_coupling_included": false, "bare_ionisation_energy_eV": 5.37, "bare_electron_affinity_eV": 1.71}, "film": {"formula": "YOF", "space_group": "R-3m", "lattice_lengths_A": [3.786, 3.786, 18.832], "face": "(0001)", "cells_in_the_ending": 1, "outer_planes_before_relaxing": "F, Y at 1.0 Å, O at 1.6 Å", "on_the_relaxed_bare_face": "each element's outermost atom lies at a depth of 0.0 Å for F, 1.1 Å for Y and 1.7 Å for O", "note": "The lattice lengths are the unstrained crystal's, and the bare levels the strained film's.", "hse06_gap_eV": 6.66, "r2scan_rvv10_gap_without_spin_orbit_coupling_eV": 5.47, "spin_orbit_coupling_included": true, "bare_ionisation_energy_eV": 7.66, "bare_electron_affinity_eV": 1.0}, "fit": "5 cells of YOF(0001) on 3 of Na₃OCl(100), with [10-10] along [011], in 58.9 Å² and 165 atoms; the film is strained by −0.7% and −4.4% in the plane and +2.7% along its normal", "values": {"valence_offset_eV": -1.21, "conduction_offset_eV": 1.78, "work_of_separation_J_per_m2": 0.58, "shortest_distance_across_A": 2.19, "interface_dipole_eV": 1.08, "alignment": "straddling (type I), with the lower conduction edge in Na₃OCl and the higher valence edge in Na₃OCl"}, "standard_errors": {}, "definitions": {"valence_offset_eV": "The film's valence edge less the substrate's.", "conduction_offset_eV": "The film's conduction edge less the substrate's.", "work_of_separation_J_per_m2": "The energy to part the interface into two relaxed slabs, with the film still strained.", "shortest_distance_across_A": "The shortest distance between an atom of the substrate and one of the film.", "interface_dipole_eV": "How far joining raises the film's levels against the substrate's, from where a common vacuum level puts them."}, "search": ["the learned potential PET-MAD, with D3's dispersion, relaxed 32 placings of 2 pairs of endings, and has a work of separation of 0.81 J/m² for this one", "Na₃OCl ends, before relaxing and in one cell of its face, in Na₂O, NaCl at 2.2 Å", "YOF ends, before relaxing and in one cell of its face, in F, Y at 1.0 Å, O at 1.6 Å"], "other_endings": ["in the same DFT with Na₃OCl ending in NaCl, Na₂O at 2.2 Å, which ranks 0.25 J/m² behind: valence offset −2.75 eV, conduction offset +0.25 eV, dipole +0.38 eV and work of separation 0.32 J/m², with a bare ionisation energy of 4.54 eV for Na₃OCl and F–Na nearest across (its joined cell's furthest atom, of Na, moved 0.50 Å)"], "bonding": "shortest distance across 2.19 Å (F–Na, the film's atom first); contacts within 1.17 times their covalent radii and 0.7 Å of both atoms' shortest: F–Na 10.2 per nm² at 2.19–2.48 Å, Y–O 1.7 per nm² at 2.28 Å", "structure": {"cell_A": [[4.433, 4.433, 0.0], [-8.865, 4.433, 0.0], [0.0, 0.0, 53.76]], "symbols": "Na Cl Na Na O Na Cl Na Na O Na Cl Na Na O Na Cl Na Na O Na Cl Na Na O Na Cl Na Na O Na Cl Na Na O Na Cl Na Na O Na Cl Na Na O Na Cl Na Na O Na Cl Na Na O Na Cl Na Na O Na Cl Na Na O Na Cl Na Na O Na Cl Na Na O F Y O O Y F F Y O O Y F F Y O O Y F F Y O O Y F F Y O O Y F F Y O O Y F F Y O O Y F F Y O O Y F F Y O O Y F F Y O O Y F F Y O O Y F F Y O O Y F F Y O O Y F F Y O O Y F F Y O O Y F", "substrate_atoms": 75, "positions_from_the_learned_potential_A": [[-2.22, 6.65, 6.87], [-4.44, 4.43, 6.97], [-4.43, 6.65, 9.06], [-2.23, 4.43, 9.06], [-2.22, 6.65, 9.04], [-2.22, 6.64, 11.26], [-4.44, 4.44, 11.27], [-4.43, 6.65, 13.48], [-2.22, 4.43, 13.48], [-2.22, 6.65, 13.48], [-2.22, 6.65, 15.69], [-4.43, 4.43, 15.69], [-4.43, 6.65, 17.91], [-2.22, 4.43, 17.91], [-2.22, 6.65, 17.91], [-2.22, 6.65, 20.13], [-4.43, 4.43, 20.13], [-4.43, 6.65, 22.34], [-2.22, 4.43, 22.34], [-2.22, 6.65, 22.34], [-2.22, 6.63, 24.56], [-4.3, 4.32, 24.46], [-4.42, 6.56, 27.01], [-2.22, 4.47, 26.7], [-2.16, 6.63, 26.73], [2.22, 2.22, 6.87], [4.42, 4.43, 6.97], [-0.0, 2.22, 9.06], [-6.66, 4.43, 9.06], [2.22, 2.22, 9.04], [-6.65, 6.64, 11.26], [-0.0, 0.01, 11.27], [-0.0, 2.22, 13.48], [-6.65, 4.43, 13.48], [2.22, 2.22, 13.48], [2.22, 2.22, 15.69], [0.0, 0.0, 15.69], [-0.0, 2.22, 17.91], [-6.65, 4.43, 17.91], [2.22, 2.22, 17.91], [2.22, 2.22, 20.13], [0.0, 0.0, 20.13], [-0.0, 2.22, 22.34], [-6.65, 4.43, 22.34], [2.22, 2.22, 22.34], [2.29, 2.3, 24.51], [-0.11, 0.1, 24.46], [0.03, 2.24, 26.7], [-6.69, 4.41, 26.77], [-6.65, 6.61, 26.6], [-2.22, 2.22, 6.87], [-0.01, 4.43, 6.97], [-4.43, 2.22, 9.06], [2.2, 4.43, 9.06], [-2.22, 2.22, 9.04], [-2.22, 2.21, 11.26], [-0.0, 4.44, 11.27], [0.0, 6.65, 13.48], [2.22, 4.43, 13.48], [-2.22, 2.22, 13.48], [-2.22, 2.22, 15.69], [-0.0, 4.43, 15.69], [0.0, 6.65, 17.91], [2.22, 4.43, 17.91], [-2.22, 2.22, 17.91], [-2.22, 2.22, 20.13], [-0.0, 4.43, 20.13], [0.0, 6.65, 22.34], [2.22, 4.43, 22.34], [-2.22, 2.22, 22.34], [-2.24, 2.16, 24.63], [-0.03, 4.46, 24.52], [0.01, 6.59, 26.78], [2.25, 4.37, 27.06], [-2.23, 2.3, 27.13], [1.01, 3.32, 46.89], [-5.77, 7.17, 45.78], [-7.27, 5.68, 45.17], [-5.76, 7.19, 43.48], [-3.71, 6.58, 42.88], [1.03, 3.33, 41.78], [2.52, 4.83, 40.42], [1.04, 3.35, 39.33], [-5.77, 7.17, 38.73], [1.05, 3.35, 37.01], [-5.77, 7.18, 36.42], [-7.25, 5.7, 35.33], [-5.73, 7.21, 33.93], [-3.63, 6.6, 32.89], [1.02, 3.4, 32.25], [2.52, 4.95, 30.46], [1.06, 3.36, 30.03], [-5.55, 7.32, 28.91], [-1.65, 5.98, 46.89], [0.43, 5.4, 45.78], [-1.06, 3.9, 45.17], [0.45, 5.42, 43.48], [2.5, 4.81, 42.88], [-1.63, 5.99, 41.78], [-4.57, 3.06, 40.42], [-1.62, 6.01, 39.33], [0.43, 5.4, 38.73], [-1.61, 6.01, 37.01], [0.44, 5.41, 36.42], [-1.04, 3.92, 35.33], [0.44, 5.42, 33.95], [2.51, 4.91, 32.87], [-1.59, 6.01, 32.19], [-4.47, 3.0, 30.34], [-1.65, 6.04, 29.85], [0.42, 5.09, 28.5], [-2.54, 2.43, 46.89], [-0.45, 1.85, 45.78], [2.48, 4.79, 45.17], [-0.44, 1.87, 43.48], [-7.25, 5.7, 42.88], [-2.52, 2.45, 41.78], [-1.02, 3.94, 40.42], [-2.51, 2.46, 39.33], [-0.45, 1.85, 38.73], [-2.5, 2.47, 37.01], [-0.45, 1.86, 36.42], [2.5, 4.81, 35.33], [-0.39, 1.91, 33.95], [-7.2, 5.75, 32.93], [-2.5, 2.47, 32.32], [-1.09, 3.93, 30.37], [-2.44, 2.44, 29.45], [-0.14, 1.75, 28.82], [-4.31, 8.64, 46.89], [-6.66, 3.63, 45.78], [-3.72, 6.56, 45.17], [-6.64, 3.64, 43.48], [-4.59, 3.04, 42.88], [-4.29, 8.65, 41.78], [-7.23, 5.72, 40.42], [-4.28, 8.67, 39.33], [-6.66, 3.63, 38.73], [-4.27, 8.67, 37.01], [-6.65, 3.63, 36.42], [-3.7, 6.58, 35.33], [-6.61, 3.65, 33.93], [-4.51, 3.02, 32.84], [-4.29, 8.69, 32.31], [-7.14, 5.81, 30.68], [-4.23, 8.73, 30.13], [-6.7, 3.88, 28.92], [-5.19, 5.09, 46.89], [-3.11, 4.51, 45.78], [-4.61, 3.02, 45.17], [-3.1, 4.53, 43.48], [-1.05, 3.92, 42.88], [-5.18, 5.11, 41.78], [-3.68, 6.6, 40.42], [-5.16, 5.12, 39.33], [-3.11, 4.51, 38.73], [-5.16, 5.13, 37.01], [-3.11, 4.52, 36.42], [-4.59, 3.04, 35.33], [-3.06, 4.58, 33.94], [-1.05, 3.96, 32.82], [-5.12, 5.07, 32.28], [-3.62, 6.64, 30.6], [-5.14, 5.14, 30.07], [-3.34, 4.73, 28.62]], "relaxed_positions_A": [[-2.22, 6.65, 6.87], [-4.44, 4.43, 6.97], [-4.43, 6.65, 9.06], [-2.23, 4.43, 9.06], [-2.22, 6.65, 9.04], [-2.22, 6.64, 11.26], [-4.44, 4.44, 11.27], [-4.43, 6.65, 13.48], [-2.22, 4.43, 13.48], [-2.22, 6.65, 13.48], [-2.22, 6.65, 15.69], [-4.43, 4.43, 15.69], [-4.43, 6.65, 17.91], [-2.22, 4.43, 17.91], [-2.22, 6.65, 17.91], [-2.22, 6.65, 20.13], [-4.43, 4.43, 20.13], [-4.43, 6.65, 22.34], [-2.22, 4.43, 22.34], [-2.22, 6.65, 22.34], [-2.23, 6.64, 24.58], [-4.31, 4.3, 24.56], [-4.44, 6.56, 26.99], [-2.27, 4.46, 26.68], [-2.16, 6.61, 26.8], [2.22, 2.22, 6.87], [4.42, 4.43, 6.97], [-0.0, 2.22, 9.06], [-6.66, 4.43, 9.06], [2.22, 2.22, 9.04], [-6.65, 6.64, 11.26], [-0.0, 0.01, 11.27], [0.0, 2.22, 13.48], [-6.65, 4.43, 13.48], [2.22, 2.22, 13.48], [2.22, 2.22, 15.69], [0.0, 0.0, 15.69], [0.0, 2.22, 17.91], [-6.65, 4.43, 17.91], [2.22, 2.22, 17.91], [2.22, 2.22, 20.13], [0.0, 0.0, 20.13], [0.0, 2.22, 22.34], [-6.65, 4.43, 22.34], [2.22, 2.22, 22.34], [2.28, 2.3, 24.52], [-0.12, 0.08, 24.57], [0.01, 2.23, 26.7], [-6.69, 4.4, 26.76], [-6.67, 6.6, 26.62], [-2.22, 2.22, 6.87], [-0.01, 4.43, 6.97], [-4.43, 2.22, 9.06], [2.2, 4.43, 9.06], [-2.22, 2.22, 9.04], [-2.22, 2.21, 11.26], [-0.0, 4.44, 11.27], [0.0, 6.65, 13.48], [2.22, 4.43, 13.48], [-2.22, 2.22, 13.48], [-2.22, 2.22, 15.69], [0.0, 4.43, 15.69], [0.0, 6.65, 17.91], [2.22, 4.43, 17.91], [-2.22, 2.22, 17.91], [-2.22, 2.22, 20.13], [0.0, 4.43, 20.13], [0.0, 6.65, 22.34], [2.22, 4.43, 22.34], [-2.22, 2.22, 22.34], [-2.23, 2.16, 24.61], [-0.02, 4.46, 24.6], [0.01, 6.54, 26.74], [2.25, 4.37, 27.01], [-2.23, 2.3, 27.17], [1.01, 3.32, 46.88], [-5.77, 7.18, 45.76], [-7.27, 5.68, 45.15], [-5.76, 7.19, 43.46], [-3.71, 6.58, 42.86], [1.03, 3.34, 41.76], [2.52, 4.83, 40.4], [1.04, 3.35, 39.31], [-5.77, 7.18, 38.72], [1.05, 3.36, 37.0], [-5.76, 7.18, 36.4], [-7.25, 5.7, 35.31], [-5.73, 7.21, 33.94], [-3.62, 6.61, 32.88], [1.02, 3.4, 32.25], [2.52, 4.95, 30.48], [1.06, 3.37, 30.03], [-5.54, 7.33, 28.93], [-1.65, 5.98, 46.88], [0.43, 5.4, 45.76], [-1.06, 3.9, 45.15], [0.45, 5.42, 43.46], [2.5, 4.81, 42.86], [-1.63, 6.0, 41.76], [-4.57, 3.06, 40.4], [-1.62, 6.01, 39.31], [0.43, 5.4, 38.72], [-1.61, 6.02, 37.0], [0.44, 5.41, 36.4], [-1.04, 3.93, 35.31], [0.44, 5.42, 33.96], [2.51, 4.91, 32.86], [-1.59, 6.01, 32.18], [-4.48, 3.0, 30.36], [-1.65, 6.05, 29.81], [0.42, 5.11, 28.52], [-2.53, 2.43, 46.88], [-0.45, 1.86, 45.76], [2.48, 4.79, 45.15], [-0.44, 1.87, 43.46], [-7.25, 5.7, 42.86], [-2.52, 2.45, 41.76], [-1.02, 3.95, 40.4], [-2.5, 2.46, 39.31], [-0.45, 1.86, 38.72], [-2.5, 2.47, 37.0], [-0.45, 1.86, 36.4], [2.5, 4.81, 35.31], [-0.39, 1.91, 33.95], [-7.2, 5.76, 32.92], [-2.5, 2.48, 32.34], [-1.08, 3.94, 30.38], [-2.45, 2.44, 29.43], [-0.14, 1.76, 28.84], [-4.31, 8.64, 46.88], [-6.66, 3.63, 45.76], [-3.72, 6.56, 45.15], [-6.64, 3.65, 43.46], [-4.59, 3.04, 42.86], [-4.29, 8.66, 41.76], [-7.23, 5.72, 40.4], [-4.28, 8.67, 39.31], [-6.66, 3.63, 38.72], [-4.27, 8.68, 37.0], [-6.65, 3.64, 36.4], [-3.7, 6.59, 35.31], [-6.61, 3.66, 33.94], [-4.51, 3.02, 32.82], [-4.29, 8.69, 32.32], [-7.14, 5.82, 30.69], [-4.23, 8.74, 30.12], [-6.7, 3.91, 28.94], [-5.19, 5.09, 46.88], [-3.11, 4.52, 45.76], [-4.61, 3.02, 45.15], [-3.1, 4.53, 43.46], [-1.05, 3.93, 42.86], [-5.18, 5.11, 41.76], [-3.68, 6.61, 40.4], [-5.16, 5.12, 39.31], [-3.11, 4.52, 38.72], [-5.16, 5.13, 37.0], [-3.11, 4.52, 36.4], [-4.59, 3.04, 35.31], [-3.06, 4.58, 33.95], [-1.05, 3.97, 32.8], [-5.12, 5.08, 32.28], [-3.61, 6.65, 30.6], [-5.13, 5.15, 30.07], [-3.33, 4.7, 28.65]], "largest_force_eV_per_A": 0.035}, "notes_on_the_results": {"warnings": ["In the slab of YOF, the elements' potentials have shifted from the bulk's by amounts that differ by 0.26 eV, and their mean places its edges."]}, "run_times": ["structure search with the learned potential PET-MAD and D3 (165 atoms): 269 s on 16 vCPUs (AMD EPYC).", "r²SCAN+rVV10 potentials and edges of a bulk crystal in our DFT code, 2 runs (5 to 6 atoms): 4 to 11 s each on 16 vCPUs (AMD EPYC).", "HSE06 band edges of a bulk crystal in our DFT code, 2 runs (5 to 6 atoms): 7 to 9 s each on 16 vCPUs (AMD EPYC).", "r²SCAN+rVV10 relaxation of a slab in our DFT code, 5 runs (75 to 165 atoms): 29 to 701 s each on 16 vCPUs (AMD EPYC, Intel Xeon).", "r²SCAN+rVV10 single point of a slab in our DFT code, 5 runs (75 to 165 atoms): 17 to 118 s each on 16 vCPUs (AMD EPYC)."]}